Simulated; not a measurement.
{"formula": "Eu2TaN3", "space_group": "Cmc2_1", "property": "magnetic ground state among collinear orders", "method": {"name": "r²SCAN", "program": "dft", "known_error": "On compounds whose moments are Eu's in our tests, it told rightly whether a magnet has a net moment or is an antiferromagnet in 40 of 65, gave a net moment to 25 of the 51 antiferromagnets, and gave moments to all 6 that have no magnetic order. Its competing phases and elements may have used any of our builds. Put on one zero, their energies agreed within 0.13 meV per atom in nine of ten, but about one magnetic run in fifty ended in another state."}, "notes": ["The moments are spins alone, and a site's is that within a sphere whose radius is about 0.4 of its atom's shortest bond.", "A label such as N2 counts that element's sites, in the structure's order.", "The values with spin–orbit coupling rest on a further run, with no atom moved and the spins started along c. All the others leave it out.", "The polarisation is averaged over about 0.1 eV.", "r²SCAN can make the volume of a compound of divalent Eu 5% too small.", "r²SCAN can choose the wrong magnetic order in a metal."], "caution": "Some of these results are doubtful; see the notes after them.", "structure": {"cell": {"a": 11.581, "b": 6.73, "c": 5.466}, "sites": [["Eu", "8b", 0.1627, 0.1699, 0], ["Ta", "4a", 0, 0.3432, 0.4773], ["N", "4a", 0, 0.3845, 0.1222], ["N", "8b", 0.1398, 0.1931, 0.5368]], "relaxed_in": "r²SCAN", "starting_structure": "a guess, made by putting other elements into another crystal's structure, and relaxing or resizing it with learned potentials"}, "values": {"magnetic_order": "ferromagnetic", "kind_of_order_is_decided_in_this_method": true, "net_moment_μB_per_formula_unit": 14.0, "magnetisation_T": 1.53, "site_moments_μB": {"Eu": 6.61, "Ta": 0.03, "N2": -0.07}, "spin_polarisation_at_fermi_level_percent": 100, "whole_band_gap_of_the_insulating_spin_eV": 2.91, "with_spin_orbit": {"sizes_of_spin_moments_μB": {"Eu": 6.57}, "net_spin_moment_μB_per_formula_unit": 13.95}, "without_it_on_the_same_k_points": {"sizes_of_spin_moments_μB": {"Eu": 6.61}, "net_spin_moment_μB_per_formula_unit": 14.0}, "list_of_orders": [{"order": "parallel spins", "energy_meV_per_magnetic_atom": 0}, {"order": "spins opposed in none of the Eu–Eu pairs at 3.56 Å, all at 3.77 Å, all at 5.19 Å and none at 5.47 Å", "energy_meV_per_magnetic_atom": 11.1}, {"order": "spins opposed in half of the Eu–Eu pairs at 3.56 Å, none at 3.77 Å, half at 5.19 Å and all at 5.47 Å", "energy_meV_per_magnetic_atom": 19.9}, {"order": "spins opposed in 3/8 of the Eu–Eu pairs at 3.56 Å, half at 3.77 Å, half at 5.19 Å and none at 5.47 Å", "energy_meV_per_magnetic_atom": 27}]}, "ground_state": {"method": "r²SCAN", "program": "dft", "energy_above_hull_meV_per_atom": 0}, "notes_on_the_results": {"notes": ["By their coarse meshes of k-points, the list's energies can be several meV off.", "The pairs that N bridges at over 140° are Eu–N–Eu at 5.47 Å (167°).", "This is the lowest state found from 13 collinear starts. The list's distances and energies, per Eu, are from rougher runs with fewer k-points, on the structure relaxed from parallel spins. With the two compared states relaxed and with the full k-points, the best other state lies 10.8 meV per Eu higher. The list leaves out further states, from +28 up.", "It is a half-metal, with its gap in the minority spin. r²SCAN puts europium's filled 4f states too high, which often closes a gap, and then makes its magnetic order and spin polarisation unreliable. In that functional the crystal's electrons nearly fill whole bands, so the real one may well be a semiconductor.", "Spin–orbit coupling takes the ground state's density of states at the Fermi level from 0.07 to 0.28 per eV per atom."]}}